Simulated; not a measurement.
{"subject": "a clean grain boundary", "material": "WC (WC type)", "boundary": "(31-41) twin boundary", "method": "Plane-wave PAW DFT in our DFT code, at 0 K, without vibrations or spin–orbit coupling. The cell is a periodic bicrystal of 72 atoms, with two equivalent boundaries about 12 Å apart. r²SCAN relaxed its atoms (to 0.01 eV/Å, from a shaken start in place of the program's test for saddles) and its third vector, with the other two held at r²SCAN's bulk lattice. The boundary's energy is the bicrystal's excess over the perfect crystal, on the same k-points in the plane. The work of separation is the energy to part one boundary into two faces in the same repeat, so it has no plastic work and no larger reconstruction. The faces are as the cut leaves them, and may keep part of the boundary. r²SCAN relaxed the faces on a coarser mesh, and their energy is on the bicrystal's. The values in PBEsol and RPBE are single points on r²SCAN's structures, scaled evenly to each method's own bulk volume. The bicrystal's mesh has 110 k-points, a Gaussian smearing of 0.15 eV is extrapolated to none, and the smooth cutoff's middle is 450 eV in r²SCAN, 450 eV in PBEsol and 450 eV in RPBE. The search for lower electronic states was on for these energies.", "search": "Potentials only proposed the structures. 1,460 trials, many with annealing, varied the grains' slide and the boundary's number of atoms, in repeats of up to 2 coincidence cells, at the crystal's own composition. Most ran on the learned potential NEP89, and the learned potential PET-MAD ranked the best. The first two searches, which were independent, ended on the same energy. r²SCAN relaxed 5 candidates, and this is the lowest that ended soundly, or the simplest within 0.003 J/m² plus 0.7% of it. The cut is the weakest that the potential found among 61 flat and wavy ones.", "lab_check": "Our energies of conducting compounds' boundaries have no lab check, as we found no usable measurement.", "our_tests": "These are of samples from all our crystals. Of 62 boundaries searched again, about three times as long and from other seeds, 4 fell by 3 to 5% in energy and no other by over 1%. In 30, grains 1.7 times as thick changed the energy by 1.3% on average (at most 6.5%), and the excess volume by 0.03 Å (10% of its mean). Relaxing 13 again, with no symmetry and the program's own tolerances and test for saddles, left 12 within 0.5%, while one grain of the other transformed. On six, VASP's r²SCAN was within 3% of our DFT code's in the work of separation, and in the energy within 4%, or 0.003 J/m² for a twin of 0.02.", "doubts": ["Its work of separation is an upper bound, as a larger repeat or a further search may find a weaker cut."], "geometry": {"relation": "The upper grain is the lower one turned by 180° about the boundary's normal.", "disorientation_deg": 39, "lower_grain's_directions": {"x": "[-12-1-3]"}, "r²SCAN_lattice_constants_A": [2.913, 2.913, 2.836], "in_series": ["twins by 180° about the boundary's normal"]}, "boundary_energy_J_m2": {"r²SCAN": 3.717, "PBEsol": 3.724, "RPBE": 3.423}, "work_of_separation_J_m2": {"r²SCAN": 4.74, "PBEsol": 5.04, "RPBE": 3.96}, "r²SCAN_plain_faces": {"about": "r²SCAN relaxed the perfect crystal's slab, 14 Å thick or more and in its smallest repeat, at the flat cut on this plane that the potential found weakest. Where the grains' planes differ, it's the mean of their two slabs. The work to those faces is the work of that cleaving less the boundary's energy.", "work_of_cleaving_the_perfect_crystal_J_m2": 8.44, "work_of_separation_to_those_faces_J_m2": 4.73}, "r²SCAN_form": {"about": "A bond joins unlike atoms within 2.75 Å, so any between like atoms go uncounted. An atom is disturbed if its nearest shells, of twelve or more atoms, lie, as a root mean square, over a tenth of the shortest bond from their places in either grain. A hole's radius is the distance from its middle to the nearest nucleus. Counts are for one boundary.", "repeat_in_coincidence_cells": 1, "repeat's_area_A2": 30.7, "the_boundary's_plane_is": "no mirror or glide plane", "disturbed_atoms_per_nm2": 52.2, "net_bonds_missing_per_nm2": 13.0, "bonds_cut_in_separation_per_nm2": 16.3, "shortest_distances_A": {"bicrystal": {"C–C": 1.45, "C–W": 2.08, "W–W": 2.64}, "bulk": {"C–C": 2.84, "C–W": 2.2, "W–W": 2.84}}, "roomiest_hole's_radius_A": {"bicrystal": 2.02, "bulk": 1.82}}, "r²SCAN_sites": {"about": "The 12 most disturbed of the boundary's unlike sites, and then the bulk's.", "columns": ["element", "height_over_the_boundary_A", "in_each_repeat", "bonds", "shortest_bond_A", "mean_bond_A", "voronoi_volume_A3", "bader_charge_e"], "rows": [["C", 0.54, 1, 4, 2.16, 2.21, 10.0, -0.92], ["W", -0.54, 1, 4, 2.13, 2.25, 12.4, 0.72], ["W", 0.36, 1, 6, 2.17, 2.24, 10.9, 1.35], ["C", -0.35, 1, 5, 2.13, 2.21, 9.7, -1.08], ["W", 1.14, 1, 4, 2.08, 2.14, 12.4, 1.12], ["C", -1.21, 1, 5, 2.08, 2.15, 10.3, -1.32], ["C", -1.7, 1, 6, 2.14, 2.24, 11.4, -1.46], ["W", 1.82, 1, 6, 2.16, 2.2, 10.9, 1.39], ["C", 1.23, 1, 5, 2.08, 2.18, 11.5, -1.39], ["W", -1.16, 1, 6, 2.15, 2.21, 11.4, 1.43], ["W", -1.9, 1, 6, 2.14, 2.18, 10.1, 1.56], ["C", 1.84, 1, 7, 2.16, 2.24, 10.0, -1.51], ["W", "bulk", null, 6, 2.2, 2.2, 10.4, 1.49], ["C", "bulk", null, 6, 2.2, 2.2, 10.4, -1.49]]}, "r²SCAN_other_forms": [{"repeat_in_coincidence_cells": 1, "boundary_energy_J_m2": 4.336, "excess_volume_A3_per_A2": 0.5}, {"repeat_in_coincidence_cells": 2, "boundary_energy_J_m2": 4.378, "excess_volume_A3_per_A2": 0.31}], "r²SCAN_structure": {"about": "The relaxed bicrystal, in Cartesian Å. One boundary lies at z = 12.43, and the other at about 0.", "cell": [[4.065, 0.0, 0.0], [-0.826, 7.545, 0.0], [0.0, 0.0, 24.855]], "atoms": ["W 2.13 5.17 0.36", "C 2.13 2.99 0.54", "W 0.17 7.08 1.14", "C 0.11 5.00 1.23", "W 3.09 1.48 1.82", "C 2.21 6.87 1.84", "W 1.11 3.40 2.40", "C 1.04 1.19 2.56", "W 3.19 5.32 3.11", "C 3.15 3.14 3.24", "W 1.21 7.23 3.81", "C 1.15 5.03 3.90", "W 0.05 1.60 4.49", "C 3.23 6.95 4.59", "W 2.14 3.52 5.15", "C 2.08 1.32 5.27", "W 0.16 5.43 5.83", "C 0.10 3.24 5.94", "W 2.25 7.34 6.52", "C 2.19 5.15 6.62", "W 1.09 1.71 7.19", "C 0.21 7.06 7.31", "W 3.18 3.63 7.86", "C 3.13 1.43 7.99", "W 1.20 5.54 8.54", "C 1.14 3.35 8.64", "W -0.78 7.46 9.25", "C 3.21 5.28 9.33", "W 2.14 1.84 9.91", "C 1.26 7.15 10.04", "W 0.14 3.73 10.53", "C 0.17 1.60 10.73", "C 2.15 3.46 11.22", "W 2.23 5.61 11.27", "W 0.22 7.44 11.89", "C 0.26 5.32 12.08", "W 1.11 2.38 12.79", "C 1.10 4.56 12.97", "W 3.07 0.47 13.57", "C 3.13 2.54 13.65", "W 0.15 6.06 14.25", "C 1.03 0.67 14.26", "W 2.13 4.14 14.82", "C 2.20 6.35 14.99", "W 0.05 2.23 15.54", "C 0.09 4.40 15.67", "W 2.03 0.32 16.24", "C 2.09 2.51 16.33", "W 3.19 5.94 16.92", "C 0.01 0.60 17.02", "W 1.10 4.03 17.58", "C 1.16 6.23 17.70", "W 3.08 2.12 18.26", "C 3.14 4.31 18.37", "W 0.99 0.20 18.95", "C 1.05 2.39 19.05", "W 2.14 5.83 19.62", "C 3.03 0.48 19.74", "W 0.06 3.92 20.29", "C 0.11 6.11 20.42", "W 2.04 2.00 20.97", "C 2.09 4.20 21.07", "W 4.02 0.09 21.67", "C 0.03 2.27 21.76", "W 1.10 5.71 22.34", "C 1.98 0.39 22.47", "W 3.10 3.82 22.95", "C 3.07 5.95 23.16", "C 1.09 4.09 23.65", "W 1.01 1.93 23.70", "W 3.02 0.10 24.32", "C 2.98 2.22 24.50"]}, "notes_on_the_results": {"doubts": ["In r²SCAN the cleaved cell is spin-polarised."]}, "run_times": ["search for the boundary's low forms, on the learned potential NEP89 (in LAMMPS) and the learned potential PET-MAD, 2 runs: 532 to 741 s each on 16 vCPUs (AMD EPYC, Intel Xeon).", "r²SCAN relaxation of the bulk, in our DFT code (2 atoms): 23 s on 16 vCPUs (AMD EPYC).", "r²SCAN relaxation of one form of the boundary, with single points of it and of the perfect crystal, in our DFT code, 4 runs (68 to 76 atoms): 203 to 273 s each on 16 vCPUs (AMD EPYC).", "r²SCAN relaxation of one form of the boundary, with single points of it and of the perfect crystal, in our DFT code (148 atoms): 263 s on 32 vCPUs (AMD EPYC).", "r²SCAN single points of the bicrystal and the perfect crystal, in our DFT code, 2 runs (68 to 72 atoms): 880 to 997 s each on 16 vCPUs (Intel Xeon).", "search for the weakest cut, on the learned potential PET-MAD (72 atoms): 55 s on 16 vCPUs (Intel Xeon).", "r²SCAN relaxation and single point of the cleaved cell, in our DFT code, 2 runs (42 to 72 atoms): 633 to 1,908 s each on 16 vCPUs (AMD EPYC, Intel Xeon).", "PBEsol relaxation of the bulk, in our DFT code (2 atoms): 26 s on 16 vCPUs (AMD EPYC).", "PBEsol single points of the bicrystal and the perfect crystal, in our DFT code (72 atoms): 297 s on 16 vCPUs (Intel Xeon).", "PBEsol single point of the cleaved cell, in our DFT code (72 atoms): 642 s on 16 vCPUs (Intel Xeon).", "RPBE relaxation of the bulk, in our DFT code (2 atoms): 22 s on 16 vCPUs (AMD EPYC).", "RPBE single points of the bicrystal and the perfect crystal, in our DFT code (72 atoms): 486 s on 16 vCPUs (Intel Xeon).", "RPBE single point of the cleaved cell, in our DFT code (72 atoms): 738 s on 16 vCPUs (Intel Xeon).", "r²SCAN single points of the bicrystal and the perfect crystal, in our DFT code (148 atoms): 63 s on one H100.", "search for the perfect crystal's weakest flat cut, on the learned potential PET-MAD (42 atoms): 29 s on 8 vCPUs (AMD EPYC)."]}